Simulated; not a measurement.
{"formula": "RaSe2", "space_group": "C2/c", "property": "band gap", "method": {"name": "HSE06, without phonons or spin–orbit coupling, but for the values that name the coupling", "program": "dft", "known_error": "In our tests on 150 semiconductors to which it gave 1 to 4 eV, HSE06 missed the measured gap by 0.3 eV on average, and was up to about 1 eV too narrow in ionic ones."}, "notes": ["The change that spin–orbit coupling makes to the gap is from HSE06 made self-consistent with it.", "In our tests on 16 gaps under 4 eV, HSE06 with the coupling was 0.2 eV narrower than measured on average, and it can be 1 eV narrower in an ionic crystal.", "Coordinates of k are in the reciprocal axes of the conventional cell.", "The remaining notes are on the crystal's structure and ground state.", "Nearly all the compounds of Ra from which the hull is built are copies of like elements' compounds, so a missing competing phase is likelier than usual."], "caution": "The crystal's structure or ground state is in some doubt; see the notes after the results.", "values": {"band_gap_eV": 1.77, "gap_type": "indirect", "valence_top_at": "zone-boundary point k = (0.5, 0.5, −0.5)", "conduction_bottom_at": "zone-boundary point k = (1, 0, 0)", "least_direct_gap_eV": 1.8, "least_direct_gap_at": "zone-boundary point k = (0.5, 0.5, −0.5)", "band_gap_with_spin_orbit_eV": 1.69, "least_direct_gap_with_spin_orbit_eV": 1.73}, "structure": {"cell": {"a": 9.928, "b": 5.023, "c": 9.644, "beta": 117.74}, "sites": [["Ra", "4e", 0, 0.1336, 0.25], ["Se", "8f", 0.1568, 0.3655, 0.0253]], "relaxed_in": "r²SCAN+rVV10", "starting_structure": "a guess, made by putting other elements into another crystal's structure, with its cell estimated from like compounds, by learned potentials and a fit to DFT's volumes"}, "ground_state": {"method": "r²SCAN+rVV10", "program": "dft", "energy_above_hull_meV_per_atom": 14, "band_gap_eV": 1.14, "band_gap_with_spin_orbit_eV": 1.08, "magnetic_order": "none"}, "notes_on_the_results": {"notes": ["The remaining notes are on the crystal's structure and ground state.", "The crystal's relaxation moved far from the starting structure."]}, "run_times": {"this_property": ["HSE06 single point with band energies, 2 runs (6 atoms): 10 s (25 k-points, bands at 2 k-points) and 28 s (81 k-points, bands at 6 k-points) on 16 vCPUs.", "HSE06+SOC single point with band energies (6 atoms, 25 k-points, bands at 2 k-points): 5.0 min on 32 vCPUs (Intel Xeon).", "Together these used 2.9 vCPU-hours."]}}